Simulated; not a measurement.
{"material": "P4₂/mmc PtS(101) on Cmc2₁ Cs₂S₃(010)", "family": "junctions of semiconductors and insulators", "design": {"substrate": "Cs2S3", "film": "PtS", "fit": 1}, "method": "One abrupt interface between two stoichiometric slabs in vacuum, at 0 K, with the film strained to the substrate. Indices are on the axes of each space group's standard setting. Each crystal was relaxed beforehand in r²SCAN+rVV10 in VASP. The learned potential PET-MAD ranked its faces and endings, and with D3 chose the arrangement, and but for magnetic metals and some other magnets set the film's thinning and inner displacements and each slab's far face, which DFT holds as they are. r²SCAN+rVV10 in our DFT code (PAW, 480 eV, dipole correction) relaxed up to 6 Å on each side of the interface, and the same atoms of each slab alone, for up to three pairs of endings. The values are those of the pair with the highest work of separation less the cost of its two cuts, which is the potential's less what the bare slabs gain in DFT. Band edges are those of the unstrained bulk crystals in HSE06, plus any spin–orbit shift from r²SCAN in VASP, lined up by the atoms' potentials in each slab's middle, and followed to the interface along any field there.", "check_against_measurements": {"summary": "The valence offsets were compared with published measurements on 103 pairs, whatever face was measured, and the conduction offsets on 40, many of them derived from measured gaps. They were 0.91 and 0.93 eV off (root mean square). Half of the valence offsets were within 0.38 eV, but 19 missed by over 1 eV, and the worst by 3.9 eV. Sorted afterwards, those with a face that is said to be made neutral by a partly filled plane, or with a warning of a field, did no better than predicting no change, and those with a gap of over 6 eV were about 1.2 eV off. The work and the dipole are unchecked. About a fifth of the library was added after this comparison: most of its magnets, ordered alloys and semimetals, every crystal of over 24 atoms, and those with Pr, Nd or a noble gas.", "properties": {"valence offset": {"bar": "missed, with a mean error in a change of 0.92 eV, against a bar of 0.35 and 1.76 for predicting no change", "least_change_taken_as_resolved": "0.95 eV"}, "conduction offset": {"bar": "missed, with a mean error in a change of 0.70 eV, against a bar of 0.35 and 1.42 for predicting no change", "least_change_taken_as_resolved": "0.95 eV"}}}, "warnings": ["Nothing tests how far the two crystals would react in time, or whether this interface could be grown. Other faces, endings or oxygen contents can give very different values."], "caution": "Some of these results are doubtful; see the notes after them.", "substrate": {"formula": "Cs2S3", "space_group": "Cmc2_1", "lattice_lengths_A": [7.67, 10.953, 7.985], "face": "(010)", "cells_in_the_ending": 1, "outer_planes_before_relaxing": "Cs, Cs at 0.4 Å, S₂ at 1.1 Å, S at 1.5 Å", "on_the_relaxed_bare_face": "each element's outermost atom lies at a depth of 0.0 Å for Cs and 0.9 Å for S", "hse06_gap_eV": 2.42, "r2scan_rvv10_gap_without_spin_orbit_coupling_eV": 1.62, "spin_orbit_coupling_included": true, "bare_ionisation_energy_eV": 3.31, "bare_electron_affinity_eV": 0.9}, "film": {"formula": "PtS", "space_group": "P4_2/mmc", "lattice_lengths_A": [3.476, 3.476, 6.121], "face": "(101)", "cells_in_the_ending": 1, "outer_planes_before_relaxing": "S, Pt₂ at 0.8 Å, S at 1.5 Å", "on_the_relaxed_bare_face": "each element's outermost atom lies at a depth of 0.0 Å for S and 0.8 Å for Pt", "note": "The lattice lengths are the unstrained crystal's, and the bare levels the strained film's.", "hse06_gap_eV": 1.57, "r2scan_rvv10_gap_without_spin_orbit_coupling_eV": 0.8, "spin_orbit_coupling_included": true, "bare_ionisation_energy_eV": 6.03, "bare_electron_affinity_eV": 4.46}, "fit": "5 cells of PtS(101) on 2 of Cs₂S₃(010), with [1-1-1] along [001], in 122.5 Å² and 240 atoms; the film is strained by +1.8% and −1.7% in the plane and −0.3% along its normal", "values": {"valence_offset_eV": 0.17, "conduction_offset_eV": -0.68, "work_of_separation_J_per_m2": 0.63, "shortest_distance_across_A": 2.36, "interface_dipole_eV": 2.89, "alignment": "straddling (type I), with the lower conduction edge in PtS and the higher valence edge in PtS"}, "standard_errors": {}, "definitions": {"valence_offset_eV": "The film's valence edge less the substrate's.", "conduction_offset_eV": "The film's conduction edge less the substrate's.", "work_of_separation_J_per_m2": "The energy to part the interface into two relaxed slabs, with the film still strained.", "shortest_distance_across_A": "The shortest distance between an atom of the substrate and one of the film.", "interface_dipole_eV": "How far joining raises the film's levels against the substrate's, from where a common vacuum level puts them."}, "search": ["the learned potential PET-MAD, with D3's dispersion, relaxed 32 placings, and has a work of separation of 0.47 J/m² for this one", "Cs₂S₃ ends, before relaxing and in one cell of its face, in Cs, Cs at 0.4 Å, S₂ at 1.1 Å, S at 1.5 Å", "PtS ends, before relaxing and in one cell of its face, in S, Pt₂ at 0.8 Å, S at 1.5 Å"], "other_endings": [], "bonding": "shortest distance across 2.36 Å (Pt–S, the film's atom first); contacts within 1.17 times their covalent radii and 0.7 Å of both atoms' shortest: Pt–S 1.6 per nm² at 2.36–2.42 Å, S–Cs 6.5 per nm² at 3.30–4.05 Å, Pt–Cs 3.3 per nm² at 3.41–4.21 Å", "structure": {"cell_A": [[0.0, 7.985, 0.0], [-15.341, 0.0, 0.0], [0.0, 0.0, 60.48]], "symbols": "Cs Cs S S S S S S Cs Cs Cs Cs S S S S S S Cs Cs Cs Cs S S S S S S Cs Cs Cs Cs S S S S S S Cs Cs Cs Cs S S S S S S Cs Cs Cs Cs S S S S S S Cs Cs Cs Cs S S S S S S Cs Cs Cs Cs S S S S S S Cs Cs S Pt Pt S S Pt Pt S S Pt Pt S S Pt Pt S S Pt Pt S S Pt Pt S S Pt Pt S S Pt Pt S S Pt Pt S S Pt Pt S S Pt Pt S S Pt Pt S S Pt Pt S S Pt Pt S S Pt Pt S S Pt Pt S S Pt Pt S S Pt Pt S S Pt Pt S S Pt Pt S S Pt Pt S S Pt Pt S S Pt Pt S S Pt Pt S S Pt Pt S S Pt Pt S S Pt Pt S S Pt Pt S S Pt Pt S S Pt Pt S S Pt Pt S S Pt Pt S S Pt Pt S S Pt Pt S S Pt Pt S S Pt Pt S S Pt Pt S S Pt Pt S S Pt Pt S S Pt Pt S", "substrate_atoms": 80, "positions_from_the_learned_potential_A": [[-7.67, 0.15, 7.66], [-3.84, 5.56, 7.85], [-5.51, 2.64, 8.58], [-2.16, 2.64, 8.59], [-3.84, 1.47, 9.0], [-7.68, 5.48, 9.93], [-5.98, 6.64, 10.37], [-1.7, 6.63, 10.37], [-7.67, 1.77, 11.15], [-3.84, 3.89, 11.48], [-3.84, 7.94, 12.98], [-7.67, 5.72, 13.35], [-1.67, 2.65, 14.06], [-6.0, 2.65, 14.06], [-7.67, 1.49, 14.51], [-3.84, 5.49, 15.44], [-2.16, 6.64, 15.89], [-5.51, 6.64, 15.89], [-3.84, 1.72, 16.6], [-7.67, 3.95, 16.97], [-7.67, 7.94, 18.45], [-3.84, 5.72, 18.83], [-5.51, 2.65, 19.54], [-2.16, 2.65, 19.54], [-3.84, 1.49, 19.99], [-7.67, 5.49, 20.91], [-6.0, 6.64, 21.36], [-1.67, 6.64, 21.36], [-7.67, 1.72, 22.08], [-3.84, 3.95, 22.45], [-3.74, 7.93, 24.01], [-7.69, 5.73, 24.28], [-1.69, 2.68, 25.04], [-5.97, 2.6, 24.88], [-7.63, 1.46, 25.4], [-3.75, 5.6, 26.57], [-2.17, 6.79, 27.09], [-5.47, 6.7, 26.72], [-4.03, 1.76, 27.69], [-7.49, 4.02, 27.69], [-0.0, 0.15, 7.66], [-11.51, 5.56, 7.85], [-13.18, 2.64, 8.58], [-9.83, 2.64, 8.59], [-11.51, 1.47, 9.0], [-0.01, 5.48, 9.93], [-13.65, 6.64, 10.37], [-9.37, 6.63, 10.37], [-15.34, 1.77, 11.15], [-11.51, 3.89, 11.48], [-11.51, 7.94, 12.98], [-15.34, 5.72, 13.35], [-9.34, 2.65, 14.06], [-13.67, 2.65, 14.06], [-15.34, 1.49, 14.51], [-11.51, 5.49, 15.44], [-9.83, 6.64, 15.89], [-13.18, 6.64, 15.89], [-11.51, 1.72, 16.6], [-15.34, 3.95, 16.97], [-15.34, 7.94, 18.45], [-11.51, 5.72, 18.83], [-13.18, 2.65, 19.54], [-9.83, 2.65, 19.54], [-11.51, 1.49, 19.99], [-15.34, 5.49, 20.91], [-13.67, 6.64, 21.36], [-9.34, 6.64, 21.36], [-15.34, 1.72, 22.08], [-11.51, 3.95, 22.45], [-11.57, 7.92, 24.06], [-0.06, 5.78, 24.41], [-9.34, 2.58, 25.0], [-13.65, 2.69, 25.07], [-15.34, 1.55, 25.48], [-11.59, 5.49, 26.69], [-9.87, 6.57, 26.79], [-13.19, 6.74, 26.93], [-11.26, 1.63, 27.91], [-0.05, 4.11, 28.0], [-6.05, 1.86, 52.82], [-8.19, 1.48, 52.04], [-5.16, 3.77, 52.03], [-7.29, 7.42, 51.39], [-5.33, 3.39, 49.82], [-7.49, 2.98, 49.12], [-7.49, 6.98, 49.12], [-6.58, 0.99, 48.37], [-4.61, 4.95, 46.85], [-6.76, 4.55, 46.1], [-6.76, 0.56, 46.11], [-5.84, 2.55, 45.36], [-6.93, 0.12, 43.84], [-9.08, 7.7, 43.09], [-6.01, 2.12, 43.09], [-5.09, 4.11, 42.35], [-6.18, 1.68, 40.82], [-8.33, 1.28, 40.08], [-5.27, 3.67, 40.08], [-7.41, 7.27, 39.33], [-5.43, 3.24, 37.81], [-7.58, 2.83, 37.06], [-7.59, 6.83, 37.06], [-6.67, 0.84, 36.32], [-4.69, 4.8, 34.8], [-6.84, 4.41, 34.05], [-6.86, 0.41, 34.06], [-5.94, 2.4, 33.36], [-7.06, 7.95, 31.79], [-9.24, 7.59, 31.12], [-6.15, 1.99, 31.15], [-5.26, 3.91, 30.33], [-9.11, 3.45, 52.82], [-11.26, 3.08, 52.04], [-8.23, 5.37, 52.03], [-10.36, 1.04, 51.39], [-8.4, 4.99, 49.82], [-10.56, 4.58, 49.12], [-10.56, 0.59, 49.12], [-9.64, 2.58, 48.37], [-7.68, 6.55, 46.85], [-9.83, 6.15, 46.1], [-9.83, 2.16, 46.11], [-8.91, 4.15, 45.36], [-10.0, 1.72, 43.84], [-12.15, 1.32, 43.09], [-9.08, 3.71, 43.09], [-8.16, 5.71, 42.35], [-9.25, 3.27, 40.82], [-11.4, 2.87, 40.08], [-8.33, 5.27, 40.08], [-10.48, 0.88, 39.33], [-8.5, 4.83, 37.81], [-10.65, 4.43, 37.06], [-10.65, 0.44, 37.06], [-9.73, 2.43, 36.32], [-7.77, 6.4, 34.8], [-9.93, 6.0, 34.09], [-9.93, 2.01, 34.06], [-9.0, 4.0, 33.38], [-10.2, 1.61, 31.79], [-12.36, 1.03, 31.22], [-9.42, 3.73, 31.15], [-8.37, 5.6, 30.41], [-12.18, 5.05, 52.82], [-14.33, 4.67, 52.04], [-11.3, 6.97, 52.03], [-13.43, 2.63, 51.39], [-11.47, 6.58, 49.82], [-13.63, 6.18, 49.12], [-13.62, 2.19, 49.12], [-12.71, 4.18, 48.37], [-10.75, 0.16, 46.85], [-12.9, 7.74, 46.1], [-12.9, 3.75, 46.11], [-11.98, 5.75, 45.36], [-13.07, 3.31, 43.84], [-15.22, 2.91, 43.09], [-12.15, 5.31, 43.09], [-11.23, 7.3, 42.35], [-12.32, 4.87, 40.82], [-14.47, 4.47, 40.08], [-11.4, 6.87, 40.08], [-13.55, 2.47, 39.33], [-11.57, 6.43, 37.81], [-13.72, 6.03, 37.06], [-13.72, 2.04, 37.06], [-12.8, 4.03, 36.32], [-10.85, 0.02, 34.8], [-12.99, 7.62, 34.01], [-13.0, 3.61, 34.06], [-12.08, 5.6, 33.34], [-13.14, 3.13, 31.8], [-15.33, 2.76, 31.17], [-12.02, 5.07, 31.13], [-11.36, 7.1, 30.35], [-15.25, 6.65, 52.82], [-2.05, 6.27, 52.04], [-14.36, 0.58, 52.03], [-1.16, 4.23, 51.39], [-14.54, 0.19, 49.82], [-1.35, 7.77, 49.12], [-1.35, 3.79, 49.12], [-0.44, 5.78, 48.37], [-13.81, 1.76, 46.85], [-0.62, 1.36, 46.1], [-0.63, 5.35, 46.11], [-15.05, 7.34, 45.36], [-0.79, 4.91, 43.84], [-2.94, 4.51, 43.09], [-15.22, 6.91, 43.09], [-14.3, 0.92, 42.35], [-0.04, 6.47, 40.82], [-2.19, 6.07, 40.08], [-14.47, 0.48, 40.08], [-1.28, 4.07, 39.33], [-14.64, 0.04, 37.81], [-1.45, 7.63, 37.06], [-1.45, 3.64, 37.06], [-0.53, 5.63, 36.32], [-13.91, 1.61, 34.8], [-0.72, 1.21, 34.06], [-0.72, 5.21, 34.05], [-15.15, 7.19, 33.33], [-0.97, 4.78, 31.79], [-3.12, 4.24, 31.17], [-0.25, 6.91, 31.12], [-14.5, 0.76, 30.34], [-2.98, 0.26, 52.82], [-5.12, 7.87, 52.04], [-2.09, 2.17, 52.03], [-4.23, 5.83, 51.39], [-2.27, 1.79, 49.82], [-4.42, 1.39, 49.12], [-4.42, 5.38, 49.12], [-3.51, 7.37, 48.37], [-1.54, 3.35, 46.85], [-3.69, 2.95, 46.1], [-3.69, 6.95, 46.11], [-2.77, 0.96, 45.36], [-3.86, 6.51, 43.84], [-6.01, 6.11, 43.09], [-2.95, 0.52, 43.09], [-2.03, 2.51, 42.35], [-3.11, 0.08, 40.82], [-5.26, 7.67, 40.08], [-2.2, 2.08, 40.08], [-4.35, 5.67, 39.33], [-2.36, 1.64, 37.81], [-4.51, 1.24, 37.06], [-4.52, 5.23, 37.06], [-3.6, 7.23, 36.32], [-1.63, 3.21, 34.8], [-3.78, 2.82, 34.02], [-3.79, 6.79, 34.05], [-2.88, 0.8, 33.33], [-3.97, 6.29, 31.77], [-6.18, 5.9, 31.15], [-2.84, 0.25, 31.13], [-2.1, 2.28, 30.39]], "relaxed_positions_A": [[-7.67, 0.15, 7.66], [-3.84, 5.56, 7.85], [-5.51, 2.64, 8.58], [-2.16, 2.64, 8.59], [-3.84, 1.47, 9.0], [-7.68, 5.48, 9.93], [-5.98, 6.64, 10.37], [-1.7, 6.63, 10.37], [-7.67, 1.77, 11.15], [-3.84, 3.89, 11.48], [-3.84, 7.94, 12.98], [-7.67, 5.72, 13.35], [-1.67, 2.65, 14.06], [-6.0, 2.65, 14.06], [-7.67, 1.49, 14.51], [-3.84, 5.49, 15.44], [-2.16, 6.64, 15.89], [-5.51, 6.64, 15.89], [-3.84, 1.72, 16.6], [-7.67, 3.95, 16.97], [-7.67, 7.94, 18.45], [-3.84, 5.72, 18.83], [-5.51, 2.65, 19.54], [-2.16, 2.65, 19.54], [-3.84, 1.49, 19.99], [-7.67, 5.49, 20.91], [-6.0, 6.64, 21.36], [-1.67, 6.64, 21.36], [-7.67, 1.72, 22.08], [-3.84, 3.95, 22.45], [-3.76, 8.12, 23.57], [-7.63, 5.87, 24.25], [-1.66, 2.61, 25.05], [-5.91, 2.65, 24.79], [-7.57, 1.57, 25.44], [-3.06, 5.55, 28.17], [-1.94, 7.15, 29.05], [-3.57, 6.2, 26.27], [-4.03, 1.6, 27.52], [-7.17, 4.34, 27.52], [-0.0, 0.15, 7.66], [-11.51, 5.56, 7.85], [-13.18, 2.64, 8.58], [-9.83, 2.64, 8.59], [-11.51, 1.47, 9.0], [-0.01, 5.48, 9.93], [-13.65, 6.64, 10.37], [-9.37, 6.63, 10.37], [-15.34, 1.77, 11.15], [-11.51, 3.89, 11.48], [-11.51, 7.94, 12.98], [-15.34, 5.72, 13.35], [-9.34, 2.65, 14.06], [-13.67, 2.65, 14.06], [-15.34, 1.49, 14.51], [-11.51, 5.49, 15.44], [-9.83, 6.64, 15.89], [-13.18, 6.64, 15.89], [-11.51, 1.72, 16.6], [-15.34, 3.95, 16.97], [-15.34, 7.94, 18.45], [-11.51, 5.72, 18.83], [-13.18, 2.65, 19.54], [-9.83, 2.65, 19.54], [-11.51, 1.49, 19.99], [-15.34, 5.49, 20.91], [-13.67, 6.64, 21.36], [-9.34, 6.64, 21.36], [-15.34, 1.72, 22.08], [-11.51, 3.95, 22.45], [-11.51, 7.99, 23.97], [-0.21, 5.81, 24.47], [-9.27, 2.72, 25.07], [-13.62, 2.72, 25.0], [-15.27, 1.53, 25.47], [-11.44, 5.54, 26.56], [-9.77, 6.7, 26.82], [-13.09, 6.74, 26.76], [-11.41, 1.7, 27.81], [0.26, 4.06, 27.98], [-6.17, 1.74, 52.73], [-8.32, 1.36, 51.95], [-5.29, 3.65, 51.94], [-7.42, 7.31, 51.3], [-5.46, 3.27, 49.73], [-7.62, 2.86, 49.03], [-7.62, 6.86, 49.03], [-6.7, 0.87, 48.28], [-4.74, 4.83, 46.76], [-6.89, 4.43, 46.02], [-6.89, 0.44, 46.02], [-5.97, 2.43, 45.27], [-7.06, 0.0, 43.75], [-9.21, 7.59, 43.0], [-6.14, 2.0, 43.0], [-5.22, 3.99, 42.26], [-6.31, 1.56, 40.74], [-8.46, 1.16, 39.99], [-5.39, 3.56, 39.99], [-7.54, 7.15, 39.25], [-5.56, 3.12, 37.72], [-7.71, 2.72, 36.98], [-7.71, 6.71, 36.98], [-6.79, 0.72, 36.23], [-4.83, 4.71, 34.7], [-6.98, 4.31, 33.91], [-6.99, 0.31, 33.97], [-6.07, 2.3, 33.27], [-7.21, 7.83, 31.71], [-9.39, 7.43, 31.05], [-6.31, 1.88, 31.08], [-5.39, 3.78, 30.35], [-9.24, 3.33, 52.73], [-11.39, 2.96, 51.95], [-8.36, 5.25, 51.94], [-10.49, 0.92, 51.3], [-8.53, 4.87, 49.73], [-10.69, 4.46, 49.03], [-10.68, 0.48, 49.03], [-9.77, 2.47, 48.28], [-7.81, 6.43, 46.76], [-9.96, 6.03, 46.02], [-9.96, 2.04, 46.02], [-9.04, 4.03, 45.27], [-10.13, 1.6, 43.75], [-12.28, 1.2, 43.0], [-9.21, 3.6, 43.0], [-8.29, 5.59, 42.26], [-9.38, 3.16, 40.74], [-11.53, 2.76, 39.99], [-8.46, 5.15, 39.99], [-10.61, 0.76, 39.25], [-8.63, 4.71, 37.72], [-10.78, 4.31, 36.98], [-10.78, 0.32, 36.98], [-9.86, 2.32, 36.23], [-7.9, 6.3, 34.71], [-10.05, 5.9, 33.93], [-10.05, 1.9, 33.96], [-9.14, 3.89, 33.26], [-10.33, 1.47, 31.7], [-12.5, 0.91, 31.14], [-9.5, 3.59, 31.05], [-8.5, 5.45, 30.33], [-12.31, 4.93, 52.73], [-14.45, 4.56, 51.95], [-11.42, 6.85, 51.94], [-13.56, 2.51, 51.3], [-11.6, 6.46, 49.73], [-13.75, 6.06, 49.03], [-13.75, 2.07, 49.03], [-12.84, 4.06, 48.28], [-10.87, 0.04, 46.76], [-13.02, 7.63, 46.02], [-13.03, 3.63, 46.02], [-12.11, 5.63, 45.27], [-13.19, 3.2, 43.75], [-15.34, 2.8, 43.0], [-12.28, 5.19, 43.0], [-11.36, 7.19, 42.26], [-12.45, 4.75, 40.74], [-14.6, 4.35, 39.99], [-11.53, 6.75, 39.99], [-13.68, 2.36, 39.25], [-11.7, 6.31, 37.72], [-13.85, 5.91, 36.98], [-13.85, 1.92, 36.98], [-12.93, 3.91, 36.23], [-10.97, -0.09, 34.7], [-13.11, 7.5, 33.88], [-13.12, 3.49, 33.95], [-12.21, 5.48, 33.23], [-13.29, 3.01, 31.7], [-15.47, 2.63, 31.06], [-12.2, 4.98, 31.01], [-11.5, 6.97, 30.26], [-15.38, 6.53, 52.73], [-2.18, 6.15, 51.95], [-14.49, 0.46, 51.94], [-1.29, 4.11, 51.3], [-14.67, 0.08, 49.73], [-1.48, 7.66, 49.03], [-1.48, 3.67, 49.03], [-0.57, 5.66, 48.28], [-13.94, 1.64, 46.76], [-0.75, 1.24, 46.02], [-0.75, 5.23, 46.02], [-15.17, 7.23, 45.27], [-0.92, 4.79, 43.75], [-3.07, 4.39, 43.0], [-15.35, 6.79, 43.0], [-14.43, 0.8, 42.26], [-0.17, 6.35, 40.74], [-2.32, 5.95, 39.99], [-14.6, 0.36, 39.99], [-1.41, 3.95, 39.25], [-14.77, -0.08, 37.72], [-1.57, 7.51, 36.98], [-1.58, 3.52, 36.98], [-0.66, 5.51, 36.23], [-14.05, 1.49, 34.69], [-0.85, 1.09, 33.9], [-0.83, 5.1, 33.95], [-15.25, 7.07, 33.13], [-1.09, 4.66, 31.71], [-3.25, 4.12, 31.16], [-0.42, 6.77, 30.89], [-14.6, 0.66, 30.17], [-3.11, 0.14, 52.73], [-5.25, 7.75, 51.95], [-2.22, 2.06, 51.94], [-4.35, 5.71, 51.3], [-2.39, 1.67, 49.73], [-4.55, 1.27, 49.03], [-4.55, 5.27, 49.03], [-3.64, 7.26, 48.28], [-1.67, 3.23, 46.76], [-3.82, 2.83, 46.02], [-3.82, 6.83, 46.02], [-2.9, 0.84, 45.27], [-3.99, 6.39, 43.75], [-6.14, 5.99, 43.0], [-3.07, 0.4, 43.0], [-2.15, 2.4, 42.26], [-3.24, -0.04, 40.74], [-5.39, 7.55, 39.99], [-2.33, 1.96, 39.99], [-4.47, 5.55, 39.25], [-2.49, 1.52, 37.72], [-4.64, 1.12, 36.98], [-4.65, 5.11, 36.98], [-3.73, 7.11, 36.23], [-1.76, 3.09, 34.69], [-3.91, 2.72, 33.91], [-3.93, 6.71, 33.96], [-3.04, 0.72, 33.17], [-4.11, 6.2, 31.71], [-6.32, 5.78, 31.09], [-2.98, 0.13, 30.93], [-2.24, 2.22, 30.25]], "largest_force_eV_per_A": 0.067}, "notes_on_the_results": {"warnings": ["The joined cell has rearranged, moving an atom of S in Cs₂S₃ by 2.3 Å, and another search could end elsewhere."]}, "run_times": ["structure search with the learned potential PET-MAD and D3 (240 atoms): 615 s on 16 vCPUs (AMD EPYC).", "r²SCAN+rVV10 potentials and edges of a bulk crystal in our DFT code, 2 runs (4 to 10 atoms): 7 to 8 s each on 16 vCPUs (AMD EPYC, Intel Xeon).", "HSE06 band edges of a bulk crystal in our DFT code, 2 runs (4 to 10 atoms): 8 to 14 s each on 16 vCPUs (AMD EPYC, Intel Xeon).", "r²SCAN+rVV10 relaxation of a slab in our DFT code, 4 runs (80 to 240 atoms): 125 to 3,618 s each on 16 vCPUs (AMD EPYC, Intel Xeon).", "r²SCAN+rVV10 single point of a slab in our DFT code (240 atoms): 979 s on 60 vCPUs (Intel Xeon).", "r²SCAN+rVV10 single point of a slab in our DFT code, 2 runs (80 to 160 atoms): 37 to 272 s each on 16 vCPUs (AMD EPYC)."]}